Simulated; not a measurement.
{"series": "Reactions of MoHCp(CO)2 in the gas: oxidative addition", "what_changes": "the other molecule", "about": "These values are gathered from the members' own records, and the series may have further members that aren't given here. A pair of members is compared in the methods that have both. The methods disagree on it if two put it in opposite orders, each by more than any stated margin, and it's otherwise too close to tell if one is within that margin. Signs are counted likewise. A percentage is null where the mean size is within the margin. Agreement between methods doesn't show that they're right.", "quantities": [{"quantity": "the reaction's enthalpy at 298 K, in kJ/mol", "methods_and_checks": ["Single points in def2-TZVPD in PySCF, on ωB97X-D3(BJ) structures (or in a few cases ωB97X-V's) that the learned potential OrbMol-v2 proposed, with harmonic thermal terms. Each is one reaction of free molecules in the gas, which was listed by rule, and the pair may react faster in another way. Against measurements on small molecules, ωB97M-V missed three of our five marks. Its reaction enthalpies are off by 7 kJ/mol on average (8%) in 27 cases with no transition metal, which passed, and by 20 (24%) in 14 with one, which missed. Its 16 rates of abstraction are off threefold on average, which passed. Its 12 other rates are off twentyfold, and their changes between like cases by 106%, which missed. The worst are its only two of transition metals: Ti(NMe2)4 with NH3 is ten million times too slow, for no known reason, and Fe(CO)4 with H2, which changes spin, 20,000 times too fast. Its 20 activation energies are off by 7 kJ/mol (42%), which missed. In that order CCSD(T), which lacks that Ti case, is off by 6%, 16%, elevenfold, eightfold and 21%. Four more cases have no calculated rate. Nearly all the rates are of silanes and germanes, and none is of Mo, W, Ru, Rh or Ir, nor of an exchange between centres, a silylation, an addition to an oxo or a transfer of O."], "members": [{"member": "MoHCp(CO)2 + CH3CH2I → MoH(C2H5)CpI(CO)2 (Cp is cyclopentadienyl, C5H5)", "note": "Its own record has doubts.", "ωB97M-V": -135.0, "PW6B95-D3(BJ)": -132.7, "PBE0-D3(BJ)": -134.7, "r²SCAN-D4": -133.7}, {"member": "MoHCp(CO)2 + CH3OH → MoH2(CH3O)Cp(CO)2 (Cp is cyclopentadienyl, C5H5)", "note": "Its own record has doubts.", "ωB97M-V": -49.4, "PW6B95-D3(BJ)": -39.9, "PBE0-D3(BJ)": -41.1, "r²SCAN-D4": -59.5}, {"member": "MoHCp(CO)2 + CH4 → MoH2(CH3)Cp(CO)2 (Cp is cyclopentadienyl, C5H5)", "note": "Its own record has doubts.", "ωB97M-V": -21.5, "PW6B95-D3(BJ)": -13.0, "PBE0-D3(BJ)": -26.3, "r²SCAN-D4": -28.5}, {"member": "MoHCp(CO)2 + H2 → MoH3Cp(CO)2 (Cp is cyclopentadienyl, C5H5)", "note": "Its own record has doubts.", "ωB97M-V": -109.4, "PW6B95-D3(BJ)": -99.3, "PBE0-D3(BJ)": -116.0, "r²SCAN-D4": -112.5}, {"member": "MoHCp(CO)2 + H2O → MoH2Cp(OH)(CO)2 (Cp is cyclopentadienyl, C5H5)", "note": "Its own record has doubts.", "ωB97M-V": -38.3, "PW6B95-D3(BJ)": -28.6, "PBE0-D3(BJ)": -29.4, "r²SCAN-D4": -46.7}, {"member": "MoHCp(CO)2 + HCl → MoH2CpCl(CO)2 (Cp is cyclopentadienyl, C5H5)", "note": "Its own record has doubts.", "ωB97M-V": -128.8, "PW6B95-D3(BJ)": -120.0, "PBE0-D3(BJ)": -123.8, "r²SCAN-D4": -128.5}, {"member": "MoHCp(CO)2 + HI → MoH2CpI(CO)2 (Cp is cyclopentadienyl, C5H5)", "note": "Its own record has doubts.", "ωB97M-V": -163.0, "PW6B95-D3(BJ)": -157.5, "PBE0-D3(BJ)": -164.2, "r²SCAN-D4": -159.3}, {"member": "MoHCp(CO)2 + N2H4 → MoH(NH2)2Cp(CO)2 (Cp is cyclopentadienyl, C5H5)", "ωB97M-V": -140.8, "PW6B95-D3(BJ)": -140.2, "PBE0-D3(BJ)": -139.3, "r²SCAN-D4": -169.5}, {"member": "MoHCp(CO)2 + NH3 → MoH2(NH2)Cp(CO)2 (Cp is cyclopentadienyl, C5H5)", "note": "Its own record has doubts.", "ωB97M-V": -13.3, "PW6B95-D3(BJ)": -6.0, "PBE0-D3(BJ)": -11.7, "r²SCAN-D4": -23.6}, {"member": "MoHCp(CO)2 + Si2H6 → MoH(SiH3)2Cp(CO)2 (Cp is cyclopentadienyl, C5H5)", "note": "Its own record has doubts.", "ωB97M-V": -170.5, "PW6B95-D3(BJ)": -165.7, "PBE0-D3(BJ)": -171.2, "r²SCAN-D4": -155.2}, {"member": "MoHCp(CO)2 + SiH2Cl2 → MoH(SiH2Cl)CpCl(CO)2 (Cp is cyclopentadienyl, C5H5)", "note": "Its own record has doubts.", "ωB97M-V": -109.1, "PW6B95-D3(BJ)": -112.5, "PBE0-D3(BJ)": -114.3, "r²SCAN-D4": -103.3}, {"member": "MoHCp(CO)2 + SiH2Cl2 → MoH2(SiHCl2)Cp(CO)2 (Cp is cyclopentadienyl, C5H5)", "note": "Its own record has doubts.", "ωB97M-V": -165.7, "PW6B95-D3(BJ)": -164.2, "PBE0-D3(BJ)": -177.4, "r²SCAN-D4": -166.6}, {"member": "MoHCp(CO)2 + SiH4 → MoH2(SiH3)Cp(CO)2 (Cp is cyclopentadienyl, C5H5)", "note": "Its own record has doubts.", "ωB97M-V": -142.1, "PW6B95-D3(BJ)": -140.9, "PBE0-D3(BJ)": -155.8, "r²SCAN-D4": -147.9}], "agreement": {"margin": 4.0, "all methods": {"on_each_member's_sign": {"agree": 13, "disagree": 0}, "on_each_pair's_order": {"agree": 69, "disagree": 6, "too_close_to_tell": 3}}, "PW6B95-D3(BJ) against ωB97M-V": {"on_each_member's_sign": {"agree": 13, "disagree": 0}, "on_each_pair's_order": {"agree": 74, "disagree": 0, "too_close_to_tell": 4}, "mean_difference": 5.11, "mean_absolute_difference_as_percent_of_the_mean_size": 5.3, "mean_absolute_difference_in_changes_between_members_as_percent_of_their_mean_size": 7.8}, "PBE0-D3(BJ) against ωB97M-V": {"on_each_member's_sign": {"agree": 13, "disagree": 0}, "on_each_pair's_order": {"agree": 73, "disagree": 1, "too_close_to_tell": 4}, "mean_difference": -1.41, "mean_absolute_difference_as_percent_of_the_mean_size": 5.0, "mean_absolute_difference_in_changes_between_members_as_percent_of_their_mean_size": 12.5}, "r²SCAN-D4 against ωB97M-V": {"on_each_member's_sign": {"agree": 13, "disagree": 0}, "on_each_pair's_order": {"agree": 70, "disagree": 4, "too_close_to_tell": 4}, "mean_difference": -3.68, "mean_absolute_difference_as_percent_of_the_mean_size": 7.3, "mean_absolute_difference_in_changes_between_members_as_percent_of_their_mean_size": 17.7}}}, {"quantity": "the enthalpy of the fastest path's highest saddle over the free reactants at 298 K, in kJ/mol", "methods_and_checks": ["Single points in def2-TZVPD in PySCF, on ωB97X-D3(BJ) structures (or in a few cases ωB97X-V's) that the learned potential OrbMol-v2 proposed, with harmonic thermal terms. Each is one reaction of free molecules in the gas, which was listed by rule, and the pair may react faster in another way. Against measurements on small molecules, ωB97M-V missed three of our five marks. Its reaction enthalpies are off by 7 kJ/mol on average (8%) in 27 cases with no transition metal, which passed, and by 20 (24%) in 14 with one, which missed. Its 16 rates of abstraction are off threefold on average, which passed. Its 12 other rates are off twentyfold, and their changes between like cases by 106%, which missed. The worst are its only two of transition metals: Ti(NMe2)4 with NH3 is ten million times too slow, for no known reason, and Fe(CO)4 with H2, which changes spin, 20,000 times too fast. Its 20 activation energies are off by 7 kJ/mol (42%), which missed. In that order CCSD(T), which lacks that Ti case, is off by 6%, 16%, elevenfold, eightfold and 21%. Four more cases have no calculated rate. Nearly all the rates are of silanes and germanes, and none is of Mo, W, Ru, Rh or Ir, nor of an exchange between centres, a silylation, an addition to an oxo or a transfer of O."], "members": [{"member": "MoHCp(CO)2 + CH3CH2I → MoH(C2H5)CpI(CO)2 (Cp is cyclopentadienyl, C5H5)", "note": "Its own record has doubts.", "ωB97M-V": 34.8, "PW6B95-D3(BJ)": 15.0, "PBE0-D3(BJ)": 16.3, "r²SCAN-D4": 6.1}, {"member": "MoHCp(CO)2 + CH3OH → MoH2(CH3O)Cp(CO)2 (Cp is cyclopentadienyl, C5H5)", "note": "Its own record has doubts.", "ωB97M-V": 16.1, "PW6B95-D3(BJ)": 17.0, "PBE0-D3(BJ)": 8.3, "r²SCAN-D4": -10.9}, {"member": "MoHCp(CO)2 + CH4 → MoH2(CH3)Cp(CO)2 (Cp is cyclopentadienyl, C5H5)", "note": "Its own record has doubts.", "ωB97M-V": 9.2, "PW6B95-D3(BJ)": 14.6, "PBE0-D3(BJ)": -0.7, "r²SCAN-D4": -0.9}, {"member": "MoHCp(CO)2 + H2 → MoH3Cp(CO)2 (Cp is cyclopentadienyl, C5H5)", "note": "Its own record has doubts.", "ωB97M-V": -112.4, "PW6B95-D3(BJ)": -102.8, "PBE0-D3(BJ)": -119.5, "r²SCAN-D4": -115.6}, {"member": "MoHCp(CO)2 + H2O → MoH2Cp(OH)(CO)2 (Cp is cyclopentadienyl, C5H5)", "note": "Its own record has doubts.", "ωB97M-V": 29.8, "PW6B95-D3(BJ)": 33.1, "PBE0-D3(BJ)": 26.9, "r²SCAN-D4": 8.8}, {"member": "MoHCp(CO)2 + NH3 → MoH2(NH2)Cp(CO)2 (Cp is cyclopentadienyl, C5H5)", "note": "Its own record has doubts.", "ωB97M-V": 26.9, "PW6B95-D3(BJ)": 28.1, "PBE0-D3(BJ)": 18.7, "r²SCAN-D4": 6.3}, {"member": "MoHCp(CO)2 + Si2H6 → MoH(SiH3)2Cp(CO)2 (Cp is cyclopentadienyl, C5H5)", "note": "Its own record has doubts.", "ωB97M-V": -34.7, "PW6B95-D3(BJ)": -45.1, "PBE0-D3(BJ)": -46.0, "r²SCAN-D4": -40.2}, {"member": "MoHCp(CO)2 + SiH2Cl2 → MoH(SiH2Cl)CpCl(CO)2 (Cp is cyclopentadienyl, C5H5)", "note": "Its own record has doubts.", "ωB97M-V": -51.2, "PW6B95-D3(BJ)": -56.0, "PBE0-D3(BJ)": -59.4, "r²SCAN-D4": -53.3}], "agreement": {"margin": 4.0, "all methods": {"on_each_member's_sign": {"agree": 6, "disagree": 1, "too_close_to_tell": 1}, "on_each_pair's_order": {"agree": 22, "disagree": 3, "too_close_to_tell": 3}}, "PW6B95-D3(BJ) against ωB97M-V": {"on_each_member's_sign": {"agree": 8, "disagree": 0}, "on_each_pair's_order": {"agree": 22, "disagree": 2, "too_close_to_tell": 4}, "mean_difference": -1.82, "mean_absolute_difference_as_percent_of_the_mean_size": 17.6, "mean_absolute_difference_in_changes_between_members_as_percent_of_their_mean_size": 19.0}, "PBE0-D3(BJ) against ωB97M-V": {"on_each_member's_sign": {"agree": 7, "disagree": 0, "too_close_to_tell": 1}, "on_each_pair's_order": {"agree": 25, "disagree": 1, "too_close_to_tell": 2}, "mean_difference": -9.24, "mean_absolute_difference_as_percent_of_the_mean_size": 23.5, "mean_absolute_difference_in_changes_between_members_as_percent_of_their_mean_size": 8.4}, "r²SCAN-D4 against ωB97M-V": {"on_each_member's_sign": {"agree": 6, "disagree": 1, "too_close_to_tell": 1}, "on_each_pair's_order": {"agree": 24, "disagree": 1, "too_close_to_tell": 3}, "mean_difference": -14.8, "mean_absolute_difference_as_percent_of_the_mean_size": 37.5, "mean_absolute_difference_in_changes_between_members_as_percent_of_their_mean_size": 22.3}}}]}